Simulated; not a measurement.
{"material": "Fm-3m NdTe(100) on F-43m GaSb(110)", "family": "metals on semiconductors and insulators", "design": {"substrate": "GaSb", "film": "NdTe", "fit": 1}, "method": "One abrupt interface between two stoichiometric slabs in vacuum, at 0 K, with the film strained to the substrate. Indices are on the axes of each space group's standard setting. Each crystal was relaxed beforehand in r²SCAN+rVV10 in VASP. The learned potential PET-MAD ranked its faces and endings, and with D3 chose the arrangement, and but for magnetic metals and some other magnets set the film's thinning and inner displacements and each slab's far face, which DFT holds as they are. r²SCAN+rVV10 in our DFT code (PAW, 480 eV, dipole correction) relaxed up to 6 Å on each side of the interface, and the same atoms of each slab alone, for up to three pairs of endings. The values are those of the pair with the highest work of separation less the cost of its two cuts, which is the potential's less what the bare slabs gain in DFT. Band edges are those of the unstrained bulk crystals in HSE06, plus any spin–orbit shift from r²SCAN in VASP, lined up by the atoms' potentials in each slab's middle, and followed to the interface along any field there.", "check_against_measurements": {"summary": "The barriers were compared with published measurements on 249 pairs, whatever face was measured and with a pair's two barriers related by its measured gap, and were 0.45 eV off for electrons and 0.53 for holes (root mean square), with the largest misses on wide gaps. Their differences between two substrates under one metal beat predicting none, though for electrons only narrowly without the gaps of over 5 eV, but those between two metals on one substrate didn't: they were 0.44 eV off against 0.38, though 70% of those measured at 0.2 eV or more had the right sign. The works were compared with those of 62 pairs, mostly from liquid drops on ceramics or glass and then raised by 28% (the median by which the solid metals' calculated surface energies exceed their liquids' measured surface tensions), and were 0.76 J/m² too high on average, most of all on nitrides, SiC and diamond, and their differences were worse than predicting none (1.04 against 0.54 J/m²). The dipole is unchecked. Where two metals' barriers were calculated to differ by 0.65 eV or more, the measured difference was typically a third of that, so a ranking of metals is the calculation's, and may not hold in real contacts. The 25 electron barriers that were calculated at 0.6 eV or less, with 1.5 eV or more for holes, were 0.5 eV too low on average. About a fifth of the library was added after this comparison: most of its magnets, ordered alloys and semimetals, every crystal of over 24 atoms, and those with Pr, Nd or a noble gas. Eleven electron barriers with those metals, seven of them Cr's, were then 0.77 eV off, or 0.43 without Cr on BN, which was 2.2 eV too low. Three more were stopped unfinished.", "properties": {"electron barrier": {"bar": "missed, with an error in a change of substrate of 0.63 eV, against a bar of 0.40 and 1.31 for predicting no change", "least_change_taken_as_resolved": "0.65 eV"}, "hole barrier": {"bar": "missed, with an error in a change of substrate of 0.80 eV, against a bar of 0.40 and 1.71 for predicting no change", "least_change_taken_as_resolved": "0.8 eV"}}, "failed": {"a barrier's change between two metals on one substrate": "an error of 0.44 eV, against a bar of 0.40 and 0.38 for predicting no change", "work of separation": "an error in a change of 1.04 J/m², against a bar of 0.45 and 0.54 for predicting no change"}}, "known_limit": "Against measurements of liquid metals on crystals with a gap, this method's works of separation did worse than predicting no change. They are those of ideal, clean faces, and can be many times the measured ones, above all on diamond, SiC and nitrides. Our DFT code often warns that a k-mesh, which is shifted off Γ, lacks the crystal's symmetry. For 107 bulk crystals with that warning, the HSE06 gaps were within 0.1 eV of VASP's. Its effect on the slabs is untested.", "warnings": ["The 4f electrons of Nd are held in the core, as for a trivalent atom, by pslibrary's PAW files with an added f projector that was set by agreement with VASP.", "Nothing tests how far the two crystals would react in time, or whether this interface could be grown. Other faces, endings or oxygen contents can give very different values."], "caution": "Some of these results are doubtful; see the notes after them.", "substrate": {"formula": "GaSb", "space_group": "F-43m", "lattice_lengths_A": [6.11, 6.11, 6.11], "face": "(110)", "cells_in_the_ending": 1, "outer_planes_before_relaxing": "GaSb, GaSb at 2.2 Å", "on_the_relaxed_bare_face": "each element's outermost atom lies at a depth of 0.0 Å for Sb and 0.8 Å for Ga", "hse06_gap_eV": 0.61, "r2scan_rvv10_gap_without_spin_orbit_coupling_eV": 0.49, "spin_orbit_coupling_included": true, "bare_ionisation_energy_eV": 4.56, "bare_electron_affinity_eV": 3.94}, "film": {"formula": "NdTe", "space_group": "Fm-3m", "lattice_lengths_A": [6.339, 6.339, 6.339], "face": "(100)", "cells_in_the_ending": 1, "outer_planes_before_relaxing": "NdTe, NdTe at 3.2 Å", "on_the_relaxed_bare_face": "each element's outermost atom lies at a depth of 0.0 Å for Te and 0.6 Å for Nd", "note": "The lattice lengths are the unstrained crystal's, and the bare levels the strained film's.", "bare_work_function_eV": 3.19}, "fit": "4 cells of NdTe(100) on 3 of GaSb(110), with [001] along [001], in 79.2 Å² and 98 atoms; the film is strained by +2.2% and −3.6% in the plane and +0.5% along its normal", "values": {"electron_barrier_eV": 0.85, "hole_barrier_eV": -0.24, "work_of_separation_J_per_m2": 0.86, "shortest_distance_across_A": 2.84, "interface_dipole_eV": -1.6}, "standard_errors": {"electron_barrier_eV": 0.24, "hole_barrier_eV": 0.24, "interface_dipole_eV": 0.24}, "definitions": {"electron_barrier_eV": "The substrate's conduction edge less the Fermi level.", "hole_barrier_eV": "The Fermi level less the substrate's valence edge.", "work_of_separation_J_per_m2": "The energy to part the interface into two relaxed slabs, with the film still strained.", "shortest_distance_across_A": "The shortest distance between an atom of the substrate and one of the film.", "interface_dipole_eV": "How far joining raises the film's levels against the substrate's, from where a common vacuum level puts them.", "standard_errors": "Rough allowances for tied endings, a field in a slab, charge in r²SCAN's bands or a semimetal's gap on the k-mesh. They aren't statistical, and leave out the method's own error."}, "search": ["the learned potential PET-MAD, with D3's dispersion, relaxed 32 placings, and has a work of separation of 0.96 J/m² for this one", "GaSb ends, before relaxing and in one cell of its face, in GaSb, GaSb at 2.2 Å", "NdTe ends, before relaxing and in one cell of its face, in NdTe, NdTe at 3.2 Å", "the potential has no spin, and was given La in place of Nd"], "other_endings": [], "bonding": "shortest distance across 2.84 Å (Nd–Ga, the film's atom first); contacts within 1.17 times their covalent radii and 0.7 Å of both atoms' shortest: Nd–Ga 6.3 per nm² at 2.84–3.39 Å, Nd–Sb 6.3 per nm² at 2.97–3.53 Å", "structure": {"cell_A": [[0.0, 6.11, 0.0], [-12.961, 0.0, 0.0], [0.0, 0.0, 50.4]], "symbols": "Ga Sb Ga Sb Ga Sb Ga Sb Ga Sb Ga Sb Ga Sb Ga Sb Ga Sb Ga Sb Ga Sb Ga Sb Ga Sb Ga Sb Ga Sb Ga Sb Ga Sb Ga Sb Ga Sb Ga Sb Ga Sb Ga Sb Ga Sb Ga Sb Ga Sb Ga Sb Ga Sb Ga Sb Ga Sb Ga Sb Ga Sb Ga Sb Ga Sb Nd Te Nd Te Nd Te Nd Te Nd Te Nd Te Nd Te Nd Te Nd Te Nd Te Nd Te Nd Te Nd Te Nd Te Nd Te Nd Te", "substrate_atoms": 66, "positions_from_the_learned_potential_A": [[-4.33, 0.46, 8.34], [-6.49, 1.74, 7.56], [-6.48, 3.03, 9.89], [-4.32, 4.57, 10.02], [-8.64, 0.01, 12.16], [-6.48, 1.55, 12.13], [-6.48, 3.05, 14.31], [-8.64, 4.58, 14.31], [-8.64, 0.0, 16.47], [-6.48, 1.53, 16.47], [-6.48, 3.05, 18.63], [-8.64, 4.58, 18.63], [-8.64, 0.0, 20.79], [-6.48, 1.53, 20.79], [-6.48, 3.05, 22.95], [-8.64, 4.58, 22.95], [-8.64, 0.03, 25.09], [-6.47, 1.54, 25.11], [-6.46, 3.03, 27.31], [-8.64, 4.54, 27.2], [-8.69, 5.98, 29.38], [-6.44, 1.54, 29.52], [-0.01, 0.46, 8.34], [-2.17, 1.74, 7.56], [-2.16, 3.03, 9.89], [-12.96, 4.57, 10.02], [-4.32, 0.01, 12.16], [-2.16, 1.55, 12.13], [-2.16, 3.05, 14.31], [-4.32, 4.58, 14.31], [-4.32, 0.0, 16.47], [-2.16, 1.53, 16.47], [-2.16, 3.05, 18.63], [-4.32, 4.58, 18.63], [-4.32, 0.0, 20.79], [-2.16, 1.53, 20.79], [-2.16, 3.05, 22.95], [-4.32, 4.58, 22.95], [-4.33, 6.1, 25.13], [-2.16, 1.52, 25.09], [-2.16, 3.14, 27.18], [-4.33, 4.63, 27.33], [-4.18, 5.99, 29.68], [-2.18, 1.75, 29.41], [-8.65, 0.46, 8.34], [-10.81, 1.74, 7.56], [-10.8, 3.03, 9.89], [-8.64, 4.57, 10.02], [-12.96, 0.01, 12.16], [-10.8, 1.55, 12.13], [-10.8, 3.05, 14.31], [0.0, 4.58, 14.31], [0.0, 0.0, 16.47], [-10.8, 1.53, 16.47], [-10.8, 3.05, 18.63], [0.0, 4.58, 18.63], [0.0, 0.0, 20.79], [-10.8, 1.53, 20.79], [-10.8, 3.05, 22.95], [0.0, 4.58, 22.95], [-12.96, 6.1, 25.13], [-10.81, 1.54, 25.11], [-10.83, 3.06, 27.27], [-12.96, 4.65, 27.34], [-0.09, 6.03, 29.69], [-10.82, 1.62, 29.5], [-5.31, 0.74, 42.35], [-5.31, 3.8, 42.84], [-5.31, 3.79, 39.46], [-5.31, 0.73, 39.25], [-5.32, 0.73, 36.1], [-5.32, 3.78, 36.08], [-5.23, 3.75, 31.7], [-5.32, 0.71, 32.95], [-11.8, 0.74, 42.35], [-11.79, 3.8, 42.84], [-11.79, 3.79, 39.46], [-11.79, 0.73, 39.25], [-11.79, 0.72, 36.11], [-11.79, 3.78, 36.07], [-11.87, 3.83, 31.73], [-11.81, 0.77, 32.96], [-8.56, 3.8, 42.35], [-8.55, 0.74, 42.84], [-8.55, 0.73, 39.46], [-8.55, 3.79, 39.25], [-8.56, 3.8, 36.06], [-8.55, 0.75, 36.02], [-8.57, 0.89, 32.12], [-8.54, 3.92, 32.82], [-2.07, 3.8, 42.35], [-2.07, 0.74, 42.84], [-2.07, 0.73, 39.46], [-2.07, 3.79, 39.25], [-2.07, 3.77, 36.11], [-2.07, 0.72, 36.02], [-2.09, 0.61, 32.24], [-2.07, 3.7, 32.93]], "relaxed_positions_A": [[-4.33, 0.46, 8.34], [-6.49, 1.74, 7.56], [-6.48, 3.03, 9.89], [-4.32, 4.57, 10.02], [-8.64, 0.01, 12.16], [-6.48, 1.55, 12.13], [-6.48, 3.05, 14.31], [-8.64, 4.58, 14.31], [-8.64, 0.0, 16.47], [-6.48, 1.53, 16.47], [-6.48, 3.05, 18.63], [-8.64, 4.58, 18.63], [-8.64, 0.0, 20.79], [-6.48, 1.53, 20.79], [-6.48, 3.05, 22.95], [-8.64, 4.58, 22.95], [-8.65, 0.03, 25.09], [-6.48, 1.54, 25.12], [-6.49, 3.02, 27.32], [-8.65, 4.57, 27.21], [-8.77, 5.88, 29.47], [-6.45, 1.57, 29.57], [-0.01, 0.46, 8.34], [-2.17, 1.74, 7.56], [-2.16, 3.03, 9.89], [-12.96, 4.57, 10.02], [-4.32, 0.01, 12.16], [-2.16, 1.55, 12.13], [-2.16, 3.05, 14.31], [-4.32, 4.58, 14.31], [-4.32, 0.0, 16.47], [-2.16, 1.53, 16.47], [-2.16, 3.05, 18.63], [-4.32, 4.58, 18.63], [-4.32, 0.0, 20.79], [-2.16, 1.53, 20.79], [-2.16, 3.05, 22.95], [-4.32, 4.58, 22.95], [-4.34, 6.1, 25.12], [-2.17, 1.52, 25.1], [-2.17, 3.13, 27.19], [-4.35, 4.61, 27.31], [-4.25, 5.9, 29.67], [-2.23, 1.63, 29.38], [-8.65, 0.46, 8.34], [-10.81, 1.74, 7.56], [-10.8, 3.03, 9.89], [-8.64, 4.57, 10.02], [-12.96, 0.01, 12.16], [-10.8, 1.55, 12.13], [-10.8, 3.05, 14.31], [0.0, 4.58, 14.31], [0.0, 0.0, 16.47], [-10.8, 1.53, 16.47], [-10.8, 3.05, 18.63], [0.0, 4.58, 18.63], [0.0, 0.0, 20.79], [-10.8, 1.53, 20.79], [-10.8, 3.05, 22.95], [0.0, 4.58, 22.95], [-12.97, 6.11, 25.12], [-10.82, 1.53, 25.11], [-10.84, 3.07, 27.27], [-12.97, 4.65, 27.33], [-0.04, 5.99, 29.69], [-10.86, 1.71, 29.54], [-5.29, 0.75, 42.24], [-5.29, 3.8, 42.74], [-5.29, 3.79, 39.36], [-5.29, 0.74, 39.15], [-5.29, 0.73, 36.06], [-5.29, 3.79, 36.01], [-5.21, 3.73, 31.72], [-5.27, 0.68, 32.96], [-11.77, 0.75, 42.24], [-11.77, 3.8, 42.74], [-11.77, 3.79, 39.36], [-11.77, 0.74, 39.15], [-11.77, 0.74, 36.06], [-11.77, 3.8, 36.01], [-11.77, 3.85, 31.76], [-11.77, 0.78, 32.96], [-8.53, 3.8, 42.24], [-8.53, 0.75, 42.74], [-8.53, 0.74, 39.36], [-8.53, 3.79, 39.15], [-8.53, 3.82, 36.02], [-8.53, 0.76, 36.0], [-8.54, 0.89, 32.07], [-8.5, 3.94, 32.86], [-2.05, 3.8, 42.24], [-2.05, 0.75, 42.74], [-2.05, 0.74, 39.36], [-2.05, 3.79, 39.15], [-2.05, 3.77, 36.04], [-2.05, 0.72, 36.0], [-2.05, 0.56, 32.14], [-2.02, 3.64, 32.91]], "largest_force_eV_per_A": 0.042}, "notes_on_the_results": {"warnings": ["The Fermi level has reached r²SCAN's own valence band, whose carriers hold it back, so the barriers are less sure. The edges are read just behind the relaxed atoms.", "A negative barrier's size isn't reliable, since the edges were corrected after the charge had settled, and the k-mesh misses the band's extremum. It means that there is little or no barrier, and that the other is about the gap."]}, "run_times": ["structure search with the learned potential PET-MAD and D3 (98 atoms): 101 s on 16 vCPUs (Intel Xeon).", "r²SCAN+rVV10 potentials and edges of a bulk crystal in our DFT code (2 atoms): 4 s on 16 vCPUs (AMD EPYC).", "HSE06 band edges of a bulk crystal in our DFT code (2 atoms): 8 s on 16 vCPUs (AMD EPYC).", "r²SCAN+rVV10 relaxation of a slab in our DFT code, 3 runs (32 to 98 atoms): 87 to 456 s each on 16 vCPUs (Intel Xeon).", "r²SCAN+rVV10 single point of a slab in our DFT code, 3 runs (32 to 98 atoms): 63 to 520 s each on 16 vCPUs (Intel Xeon)."]}